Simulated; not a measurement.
{"material": "P4₂/mnm MgF₂(100) on Fm-3m PbSe(100)", "family": "junctions of semiconductors and insulators", "design": {"substrate": "PbSe", "film": "MgF2", "fit": 1}, "method": "One abrupt interface between two stoichiometric slabs in vacuum, at 0 K, with the film strained to the substrate. Indices are on the axes of each space group's standard setting. Each crystal was relaxed beforehand in r²SCAN+rVV10 in VASP. The learned potential PET-MAD ranked its faces and endings, and with D3 chose the arrangement, and but for magnetic metals and some other magnets set the film's thinning and inner displacements and each slab's far face, which DFT holds as they are. r²SCAN+rVV10 in our DFT code (PAW, 480 eV, dipole correction) relaxed up to 6 Å on each side of the interface, and the same atoms of each slab alone, for up to three pairs of endings. The values are those of the pair with the highest work of separation less the cost of its two cuts, which is the potential's less what the bare slabs gain in DFT. Band edges are those of the unstrained bulk crystals in HSE06, plus any spin–orbit shift, lined up by the atoms' potentials in each slab's middle, and followed to the interface along any field there. The spin–orbit shifts of PbSe are HSE06's own, on that build. They're how far the whole zone's edges move, against the mean potential, when the coupling is turned on.", "check_against_measurements": {"summary": "The valence offsets were compared with published measurements on 103 pairs, whatever face was measured, and the conduction offsets on 40, many of them derived from measured gaps. They were 0.91 and 0.93 eV off (root mean square). Half of the valence offsets were within 0.38 eV, but 19 missed by over 1 eV, and the worst by 3.9 eV. Sorted afterwards, those with a face that is said to be made neutral by a partly filled plane, or with a warning of a field, did no better than predicting no change, and those with a gap of over 6 eV were about 1.2 eV off. The work and the dipole are unchecked. About a fifth of the library was added after this comparison: most of its magnets, ordered alloys and semimetals, every crystal of over 24 atoms, and those with Pr, Nd or a noble gas.", "properties": {"valence offset": {"bar": "missed, with a mean error in a change of 0.92 eV, against a bar of 0.35 and 1.76 for predicting no change", "least_change_taken_as_resolved": "0.95 eV"}, "conduction offset": {"bar": "missed, with a mean error in a change of 0.70 eV, against a bar of 0.35 and 1.42 for predicting no change", "least_change_taken_as_resolved": "0.95 eV"}}}, "known_limit": "Our DFT code often warns that a k-mesh, which is shifted off Γ, lacks the crystal's symmetry. For 107 bulk crystals with that warning, the HSE06 gaps were within 0.1 eV of VASP's. Its effect on the slabs is untested.", "warnings": ["Nothing tests how far the two crystals would react in time, or whether this interface could be grown. Other faces, endings or oxygen contents can give very different values."], "caution": "Some of these results are doubtful; see the notes after them.", "substrate": {"formula": "PbSe", "space_group": "Fm-3m", "lattice_lengths_A": [6.145, 6.145, 6.145], "face": "(100)", "cells_in_the_ending": 1, "outer_planes_before_relaxing": "PbSe, PbSe at 3.1 Å", "on_the_relaxed_bare_face": "each element's outermost atom lies at a depth of 0.0 Å for Se and 0.1 Å for Pb", "hse06_gap_eV": 0.15, "r2scan_rvv10_gap_without_spin_orbit_coupling_eV": 0.57, "spin_orbit_coupling_included": true, "bare_ionisation_energy_eV": 4.52, "bare_electron_affinity_eV": 4.37}, "film": {"formula": "MgF2", "space_group": "P4_2/mnm", "lattice_lengths_A": [4.586, 4.586, 3.027], "face": "(100)", "cells_in_the_ending": 1, "outer_planes_before_relaxing": "F, Mg at 0.9 Å, F at 1.8 Å, F at 2.3 Å", "on_the_relaxed_bare_face": "each element's outermost atom lies at a depth of 0.0 Å for F and 0.9 Å for Mg", "note": "The lattice lengths are the unstrained crystal's, and the bare levels the strained film's.", "hse06_gap_eV": 9.63, "r2scan_rvv10_gap_without_spin_orbit_coupling_eV": 8.14, "spin_orbit_coupling_included": false, "bare_ionisation_energy_eV": 11.54, "bare_electron_affinity_eV": 1.91}, "fit": "4 cells of MgF₂(100) on 3 of PbSe(100), with [001] along [001], in 56.6 Å² and 144 atoms; the film is strained by +1.5% and +0.5% in the plane and −0.9% along its normal", "values": {"valence_offset_eV": -6.97, "conduction_offset_eV": 2.5, "work_of_separation_J_per_m2": 0.25, "shortest_distance_across_A": 2.98, "interface_dipole_eV": 0.04, "alignment": "straddling (type I), with the lower conduction edge in PbSe and the higher valence edge in PbSe"}, "standard_errors": {}, "definitions": {"valence_offset_eV": "The film's valence edge less the substrate's.", "conduction_offset_eV": "The film's conduction edge less the substrate's.", "work_of_separation_J_per_m2": "The energy to part the interface into two relaxed slabs, with the film still strained.", "shortest_distance_across_A": "The shortest distance between an atom of the substrate and one of the film.", "interface_dipole_eV": "How far joining raises the film's levels against the substrate's, from where a common vacuum level puts them."}, "search": ["the learned potential PET-MAD, with D3's dispersion, relaxed 32 placings, and has a work of separation of 0.32 J/m² for this one", "PbSe ends, before relaxing and in one cell of its face, in PbSe, PbSe at 3.1 Å", "MgF₂ ends, before relaxing and in one cell of its face, in F, Mg at 0.9 Å, F at 1.8 Å, F at 2.3 Å"], "other_endings": [], "bonding": "shortest distance across 2.98 Å (F–Pb, the film's atom first); contacts within 1.17 times their covalent radii and 0.7 Å of both atoms' shortest: none", "structure": {"cell_A": [[4.345, 4.345, 0.0], [-8.69, 4.345, 0.0], [0.0, 0.0, 56.0]], "symbols": "Pb Se Pb Se Pb Se Pb Se Pb Se Pb Se Pb Se Pb Se Pb Se Pb Se Pb Se Pb Se Pb Se Pb Se Pb Se Pb Se Pb Se Pb Se Pb Se Pb Se Pb Se Pb Se Pb Se Pb Se F Mg F F Mg F F Mg F F Mg F F Mg F F Mg F F Mg F F Mg F F Mg F F Mg F F Mg F F Mg F F Mg F F Mg F F Mg F F Mg F F Mg F F Mg F F Mg F F Mg F F Mg F F Mg F F Mg F F Mg F F Mg F F Mg F F Mg F F Mg F F Mg F F Mg F F Mg F F Mg F", "substrate_atoms": 48, "positions_from_the_learned_potential_A": [[-2.18, 6.52, 6.94], [-4.35, 4.34, 6.92], [-4.35, 4.34, 9.82], [-2.18, 6.51, 9.82], [-2.17, 6.52, 13.02], [-4.35, 4.35, 13.02], [-4.35, 4.35, 16.1], [-2.17, 6.52, 16.1], [-2.17, 6.52, 19.17], [-4.35, 4.35, 19.17], [-4.35, 4.35, 22.24], [-2.17, 6.52, 22.24], [-2.21, 6.53, 25.47], [-4.35, 4.33, 25.45], [-4.39, 4.22, 28.36], [-2.19, 6.55, 28.33], [2.17, 2.17, 6.94], [-4.35, 8.68, 6.92], [4.34, 4.34, 9.82], [2.17, 2.17, 9.82], [2.17, 2.17, 13.02], [0.0, 0.0, 13.02], [0.0, 0.0, 16.1], [2.17, 2.17, 16.1], [2.17, 2.17, 19.17], [0.0, 0.0, 19.17], [0.0, 0.0, 22.24], [2.17, 2.17, 22.24], [-6.52, 6.5, 25.42], [-0.01, 0.01, 25.4], [4.26, 4.27, 28.37], [2.19, 2.19, 28.25], [-2.18, 2.17, 6.94], [-0.0, 4.34, 6.92], [-0.0, 4.34, 9.82], [-2.18, 2.17, 9.82], [-2.17, 2.17, 13.02], [0.0, 4.35, 13.02], [0.0, 4.35, 16.1], [-2.17, 2.17, 16.1], [-2.17, 2.17, 19.17], [0.0, 4.35, 19.17], [0.0, 4.35, 22.24], [-2.17, 2.17, 22.24], [-2.18, 2.15, 25.46], [-0.02, 4.34, 25.45], [-0.08, 4.26, 28.34], [-2.17, 2.15, 28.37], [-2.57, 7.38, 49.08], [-3.24, 5.87, 48.12], [-1.39, 6.19, 47.27], [-4.16, 6.78, 46.67], [-8.08, 4.19, 45.8], [-2.22, 4.85, 44.92], [-2.76, 7.56, 44.39], [-3.19, 5.82, 43.51], [-1.46, 6.26, 42.63], [-4.17, 6.8, 42.12], [-8.08, 4.19, 41.24], [-2.21, 4.85, 40.35], [-2.76, 7.56, 39.84], [-3.19, 5.82, 38.96], [-1.46, 6.26, 38.08], [-4.17, 6.8, 37.57], [-8.08, 4.19, 36.69], [-2.21, 4.84, 35.77], [-2.77, 7.58, 35.24], [-3.2, 5.82, 34.41], [-1.46, 6.26, 33.49], [-4.13, 6.73, 32.92], [-8.09, 4.21, 32.15], [-1.94, 4.6, 31.04], [0.69, 4.12, 49.08], [0.02, 2.61, 48.12], [1.87, 2.94, 47.27], [-0.9, 3.52, 46.67], [-0.48, 5.28, 45.8], [1.04, 1.59, 44.92], [0.5, 4.3, 44.39], [0.06, 2.56, 43.51], [1.8, 3.0, 42.63], [-0.91, 3.54, 42.12], [-0.48, 5.28, 41.24], [1.04, 1.59, 40.35], [0.5, 4.3, 39.84], [0.06, 2.56, 38.96], [1.8, 3.0, 38.08], [-0.91, 3.54, 37.57], [-0.48, 5.28, 36.69], [1.05, 1.58, 35.77], [0.49, 4.32, 35.25], [0.06, 2.57, 34.41], [1.81, 3.01, 33.49], [-0.85, 3.5, 32.93], [-0.51, 5.33, 32.1], [1.17, 1.39, 31.14], [-4.75, 5.2, 49.08], [-5.41, 3.7, 48.12], [-3.56, 4.02, 47.27], [-6.33, 4.61, 46.67], [-5.91, 6.37, 45.8], [-4.39, 2.68, 44.92], [-4.93, 5.39, 44.39], [-5.37, 3.65, 43.51], [-3.63, 4.08, 42.63], [-6.35, 4.63, 42.12], [-5.91, 6.37, 41.24], [-4.39, 2.67, 40.35], [-4.93, 5.39, 39.84], [-5.37, 3.65, 38.96], [-3.63, 4.08, 38.08], [-6.35, 4.63, 37.57], [-5.91, 6.37, 36.69], [-4.38, 2.66, 35.77], [-4.94, 5.39, 35.26], [-5.35, 3.65, 34.4], [-3.61, 4.07, 33.48], [-6.26, 4.58, 32.9], [-5.97, 6.42, 32.07], [-4.23, 2.52, 31.11], [-1.49, 1.95, 49.08], [2.19, 4.78, 48.12], [-0.3, 0.76, 47.27], [1.28, 5.7, 46.67], [-2.65, 3.11, 45.8], [3.21, 3.76, 44.92], [-1.67, 2.13, 44.39], [2.24, 4.74, 43.51], [-0.37, 0.82, 42.63], [1.26, 5.71, 42.12], [-2.65, 3.11, 41.24], [3.22, 3.76, 40.35], [-1.67, 2.13, 39.84], [2.24, 4.74, 38.96], [-0.37, 0.82, 38.08], [1.26, 5.71, 37.57], [-2.65, 3.11, 36.69], [3.22, 3.75, 35.77], [-1.69, 2.14, 35.25], [2.23, 4.74, 34.41], [-0.37, 0.82, 33.52], [1.33, 5.65, 32.89], [-2.66, 3.13, 32.07], [3.47, 3.56, 31.07]], "relaxed_positions_A": [[-2.18, 6.52, 6.94], [-4.35, 4.34, 6.92], [-4.35, 4.34, 9.82], [-2.18, 6.51, 9.82], [-2.17, 6.52, 13.02], [-4.35, 4.35, 13.02], [-4.35, 4.35, 16.1], [-2.17, 6.52, 16.1], [-2.17, 6.52, 19.17], [-4.35, 4.35, 19.17], [-4.35, 4.35, 22.24], [-2.17, 6.52, 22.24], [-2.18, 6.54, 25.44], [-4.31, 4.35, 25.42], [-4.36, 4.27, 28.35], [-2.15, 6.58, 28.35], [2.17, 2.17, 6.94], [-4.35, 8.68, 6.92], [4.34, 4.34, 9.82], [2.17, 2.17, 9.82], [2.17, 2.17, 13.02], [0.0, 0.0, 13.02], [0.0, 0.0, 16.1], [2.17, 2.17, 16.1], [2.17, 2.17, 19.17], [0.0, 0.0, 19.17], [0.0, 0.0, 22.24], [2.17, 2.17, 22.24], [-6.49, 6.51, 25.41], [0.01, 0.03, 25.37], [4.29, 4.32, 28.31], [2.23, 2.21, 28.28], [-2.18, 2.17, 6.94], [-0.0, 4.34, 6.92], [-0.0, 4.34, 9.82], [-2.18, 2.17, 9.82], [-2.17, 2.17, 13.02], [0.0, 4.35, 13.02], [0.0, 4.35, 16.1], [-2.17, 2.17, 16.1], [-2.17, 2.17, 19.17], [0.0, 4.35, 19.17], [0.0, 4.35, 22.24], [-2.17, 2.17, 22.24], [-2.16, 2.17, 25.43], [0.01, 4.36, 25.43], [-0.04, 4.31, 28.31], [-2.12, 2.2, 28.42], [-2.58, 7.36, 49.0], [-3.24, 5.85, 48.04], [-1.4, 6.18, 47.2], [-4.16, 6.77, 46.59], [-8.09, 4.18, 45.72], [-2.23, 4.83, 44.84], [-2.77, 7.54, 44.32], [-3.2, 5.81, 43.43], [-1.46, 6.24, 42.55], [-4.18, 6.78, 42.04], [-8.09, 4.18, 41.16], [-2.22, 4.83, 40.27], [-2.77, 7.55, 39.76], [-3.2, 5.81, 38.88], [-1.46, 6.24, 38.0], [-4.18, 6.78, 37.49], [-8.09, 4.18, 36.61], [-2.23, 4.83, 35.73], [-2.78, 7.56, 35.17], [-3.2, 5.79, 34.32], [-1.45, 6.22, 33.47], [-4.12, 6.69, 32.83], [-8.11, 4.19, 32.09], [-2.05, 4.66, 31.06], [0.68, 4.1, 49.0], [0.02, 2.59, 48.04], [1.86, 2.92, 47.2], [-0.9, 3.51, 46.59], [-0.48, 5.26, 45.72], [1.03, 1.58, 44.84], [0.49, 4.29, 44.32], [0.06, 2.55, 43.43], [1.8, 2.98, 42.55], [-0.92, 3.52, 42.04], [-0.48, 5.26, 41.16], [1.04, 1.57, 40.27], [0.49, 4.29, 39.76], [0.06, 2.55, 38.88], [1.8, 2.98, 38.0], [-0.92, 3.52, 37.49], [-0.48, 5.26, 36.61], [1.03, 1.58, 35.73], [0.48, 4.3, 35.18], [0.06, 2.55, 34.32], [1.83, 2.96, 33.46], [-0.84, 3.46, 32.83], [-0.54, 5.32, 32.02], [1.09, 1.43, 31.16], [-4.75, 5.19, 49.0], [-5.42, 3.68, 48.04], [-3.57, 4.01, 47.2], [-6.33, 4.59, 46.59], [-5.92, 6.35, 45.72], [-4.4, 2.66, 44.84], [-4.94, 5.37, 44.32], [-5.37, 3.63, 43.43], [-3.63, 4.07, 42.55], [-6.35, 4.61, 42.04], [-5.92, 6.35, 41.16], [-4.39, 2.66, 40.27], [-4.94, 5.37, 39.76], [-5.37, 3.63, 38.88], [-3.63, 4.07, 38.0], [-6.35, 4.61, 37.49], [-5.92, 6.35, 36.61], [-4.4, 2.66, 35.73], [-4.94, 5.37, 35.19], [-5.35, 3.63, 34.31], [-3.58, 4.03, 33.45], [-6.25, 4.54, 32.81], [-5.99, 6.41, 31.97], [-4.3, 2.56, 31.11], [-1.49, 1.93, 49.0], [2.19, 4.77, 48.04], [-0.31, 0.75, 47.2], [1.27, 5.68, 46.59], [-2.66, 3.09, 45.72], [3.2, 3.75, 44.84], [-1.68, 2.11, 44.32], [2.23, 4.72, 43.43], [-0.38, 0.81, 42.55], [1.25, 5.7, 42.04], [-2.66, 3.09, 41.16], [3.21, 3.74, 40.27], [-1.68, 2.12, 39.76], [2.23, 4.72, 38.88], [-0.38, 0.81, 38.0], [1.25, 5.7, 37.49], [-2.66, 3.09, 36.61], [3.2, 3.75, 35.73], [-1.69, 2.13, 35.18], [2.23, 4.72, 34.32], [-0.35, 0.77, 33.5], [1.33, 5.61, 32.8], [-2.67, 3.1, 31.97], [3.4, 3.62, 31.08]], "largest_force_eV_per_A": 0.077}, "notes_on_the_results": {"warnings": ["Spin–orbit coupling may close or invert PbSe's gap, so its edges may be out by a few tenths of an eV.", "The comparison with measurements had no search of the whole zone, and took every spin–orbit shift from r²SCAN, so it doesn't test how the edges of PbSe are found here."]}, "run_times": ["structure search with the learned potential PET-MAD and D3 (144 atoms): 274 s on 16 vCPUs (AMD EPYC).", "r²SCAN+rVV10 potentials and edges of a bulk crystal in our DFT code, 2 runs (2 to 6 atoms): 3 to 4 s each on 16 vCPUs (AMD EPYC).", "HSE06 band edges of a bulk crystal in our DFT code, 2 runs (2 to 6 atoms): 5 to 6 s each on 16 vCPUs (AMD EPYC, Intel Xeon).", "r²SCAN+rVV10 relaxation of a slab in our DFT code, 3 runs (48 to 144 atoms): 38 to 487 s each on 16 vCPUs (AMD EPYC).", "r²SCAN+rVV10 single point of a slab in our DFT code, 3 runs (48 to 144 atoms): 16 to 111 s each on 16 vCPUs (AMD EPYC).", "HSE06 band edges of PbSe, at listed points and over the zone, in our DFT code (2 atoms): 9 s on 16 vCPUs (Intel Xeon).", "HSE06 band edges of PbSe over the zone, without and with spin–orbit coupling, each started from r²SCAN, in our DFT code (2 atoms): 41 s on 16 vCPUs (Intel Xeon).", "HSE06 band edges of MgF₂, at listed points and over the zone, in our DFT code (6 atoms): 9 s on 16 vCPUs (AMD EPYC)."]}